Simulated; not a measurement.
{"formula": "Pd7Cu2", "space_group": "C2/m", "property": "magnetic ground state among collinear orders", "method": {"name": "r²SCAN", "program": "dft", "known_error": "On metals with no moment on V to Ni or in an f shell in our tests, it told rightly whether a magnet has a net moment or is an antiferromagnet in 4 of 7, gave moments to 7 of 18 that have no magnetic order, and made weak magnets' moments several times too large. Its competing phases and elements may have used any of our builds. Put on one zero, their energies agreed within 0.13 meV per atom in nine of ten, but about one magnetic run in fifty ended in another state."}, "notes": ["The moments are spins alone, and a site's is that within a sphere whose radius is about 0.4 of its atom's shortest bond.", "A label such as Pd1 counts that element's sites, in the structure's order."], "caution": "Some of these results are doubtful; see the notes after them.", "structure": {"cell": {"a": 11.585, "b": 3.845, "c": 6.06, "beta": 108.48}, "sites": [["Pd", "2a", 0, 0, 0], ["Pd", "4i", 0.1146, 0, 0.6758], ["Pd", "4i", 0.2223, 0, 0.3224], ["Pd", "4i", 0.4454, 0, 0.6737], ["Cu", "4i", 0.3313, 0, 1]], "relaxed_in": "r²SCAN", "starting_structure": "a guess, made by putting other elements into another crystal's structure, and relaxing or resizing it with learned potentials"}, "values": {"magnetic_order": "ferromagnetic", "kind_of_order_is_decided_in_this_method": false, "net_moment_μB_per_formula_unit": 1.0, "magnetisation_T": 0.091, "site_moments_μB": {"Pd1": 0.2, "Pd2": 0.13, "Pd3": 0.12, "Pd4": 0.14}, "spin_polarisation_at_fermi_level_percent": -19, "list_of_orders": [{"order": "parallel spins", "energy_meV_per_magnetic_atom": 0}, {"order": "no moments", "energy_meV_per_magnetic_atom": 1.8}]}, "ground_state": {"method": "r²SCAN", "program": "dft", "energy_above_hull_meV_per_atom": 6}, "notes_on_the_results": {"notes": ["By their coarse meshes of k-points, the list's energies can be several meV off.", "The polarisation is averaged over about 0.1 eV, and is negative since it favours the minority spin.", "The magnetic order is undecided, since the lowest states are too close to rank with confidence. One of them has no moments, and the values are for another. DFT often gives a metal weak moments that the real one lacks, so this one's may not be real.", "This is the lowest state found from seven collinear starts. The list's distances and energies, per Pd, are from rougher runs with fewer k-points, on the structure relaxed from parallel spins. With the two compared states relaxed and with the full k-points, the best other state lies 0.8 meV per Pd higher."]}}